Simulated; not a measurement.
{"material": "P-4m2 CdZnTe₂(001) [zincblende (100)] on I4/mmm Ba₂SnO₄(001)", "family": "junctions of semiconductors and insulators", "design": {"substrate": "Ba2SnO4", "film": "CdZnTe2", "fit": 1}, "method": "One abrupt interface between two stoichiometric slabs in vacuum, at 0 K, with the film strained to the substrate. Indices are on the axes of each space group's standard setting. Each crystal was relaxed beforehand in r²SCAN+rVV10 in VASP. The learned potential PET-MAD ranked its faces and endings, and with D3 chose the arrangement, and but for magnetic metals and some other magnets set the film's thinning and inner displacements and each slab's far face, which DFT holds as they are. r²SCAN+rVV10 in our DFT code (PAW, 480 eV, dipole correction) relaxed up to 6 Å on each side of the interface, and the same atoms of each slab alone, for up to three pairs of endings. The values are those of the pair with the highest work of separation less the cost of its two cuts, which is the potential's less what the bare slabs gain in DFT. Band edges are those of the unstrained bulk crystals in HSE06, plus any spin–orbit shift from r²SCAN in VASP, lined up by the atoms' potentials in each slab's middle, and followed to the interface along any field there.", "check_against_measurements": {"summary": "The valence offsets were compared with published measurements on 103 pairs, whatever face was measured, and the conduction offsets on 40, many of them derived from measured gaps. They were 0.91 and 0.93 eV off (root mean square). Half of the valence offsets were within 0.38 eV, but 19 missed by over 1 eV, and the worst by 3.9 eV. Sorted afterwards, those with a face that is said to be made neutral by a partly filled plane, or with a warning of a field, did no better than predicting no change, and those with a gap of over 6 eV were about 1.2 eV off. The work and the dipole are unchecked. About a fifth of the library was added after this comparison: most of its magnets, ordered alloys and semimetals, every crystal of over 24 atoms, and those with Pr, Nd or a noble gas.", "properties": {"valence offset": {"bar": "missed, with a mean error in a change of 0.92 eV, against a bar of 0.35 and 1.76 for predicting no change", "least_change_taken_as_resolved": "0.95 eV"}, "conduction offset": {"bar": "missed, with a mean error in a change of 0.70 eV, against a bar of 0.35 and 1.42 for predicting no change", "least_change_taken_as_resolved": "0.95 eV"}}}, "warnings": ["Under this face, CdZnTe₂'s ordered cell has planes with unlike shares of Cd and Zn, where a random alloy's are alike. So its bare levels and the values belong to this ordering and ending, and needn't be the alloy's.", "CdZnTe₂ is a small ordered cell, which stands for a crystal whose mixed atoms are usually disordered. Its gap and band edges may differ from a random one's by a few tenths of an eV.", "Nothing tests how far the two crystals would react in time, or whether this interface could be grown. Other faces, endings or oxygen contents can give very different values."], "caution": "Some of these results are doubtful; see the notes after them.", "substrate": {"formula": "Ba2SnO4", "space_group": "I4/mmm", "lattice_lengths_A": [4.144, 4.144, 13.277], "face": "(001)", "cells_in_the_ending": 1, "outer_planes_before_relaxing": "BaO, SnO₂ at 2.1 Å", "on_the_relaxed_bare_face": "each element's outermost atom lies at a depth of 0.0 Å for O, 0.1 Å for Ba and 2.0 Å for Sn", "hse06_gap_eV": 4.42, "r2scan_rvv10_gap_without_spin_orbit_coupling_eV": 3.47, "spin_orbit_coupling_included": true, "bare_ionisation_energy_eV": 4.86, "bare_electron_affinity_eV": 0.44}, "film": {"formula": "CdZnTe2", "space_group": "P-4m2", "lattice_lengths_A": [4.431, 4.431, 6.381], "face": "(001)", "cells_in_the_ending": 2, "outer_planes_before_relaxing": "Zn, Te₂ at 1.5 Å", "on_the_relaxed_bare_face": "each element's outermost atom lies at a depth of 0.0 Å for Te, 0.0 Å for Zn and 1.7 Å for Cd", "note": "The lattice lengths are the unstrained crystal's, and the bare levels the strained film's.", "hse06_gap_eV": 1.53, "r2scan_rvv10_gap_without_spin_orbit_coupling_eV": 1.36, "spin_orbit_coupling_included": true, "bare_ionisation_energy_eV": 5.31, "bare_electron_affinity_eV": 3.78}, "fit": "4 cells of CdZnTe₂(001) on 5 of Ba₂SnO₄(001), with [010] along [2-10], in 85.9 Å² and 169 atoms; the film is strained by +4.6% and +4.6% in the plane and −5.8% along its normal", "values": {"valence_offset_eV": 2.22, "conduction_offset_eV": -0.67, "work_of_separation_J_per_m2": 0.63, "shortest_distance_across_A": 1.92, "interface_dipole_eV": 2.67, "alignment": "straddling (type I), with the lower conduction edge in CdZnTe₂ and the higher valence edge in CdZnTe₂"}, "standard_errors": {}, "definitions": {"valence_offset_eV": "The film's valence edge less the substrate's.", "conduction_offset_eV": "The film's conduction edge less the substrate's.", "work_of_separation_J_per_m2": "The energy to part the interface into two relaxed slabs, with the film still strained.", "shortest_distance_across_A": "The shortest distance between an atom of the substrate and one of the film.", "interface_dipole_eV": "How far joining raises the film's levels against the substrate's, from where a common vacuum level puts them."}, "search": ["the learned potential PET-MAD, with D3's dispersion, relaxed 32 placings, and has a work of separation of 0.65 J/m² for this one", "Ba₂SnO₄ ends, before relaxing and in one cell of its face, in BaO, SnO₂ at 2.1 Å", "CdZnTe₂(001) is made neutral by a partly filled outer plane, and ends, before relaxing and in 2 cells of its face, in Zn, Te₂ at 1.5 Å", "CdZnTe₂'s indices are on its ordered cell's axes, and its (001) is the (100) face of its parent zincblende"], "other_endings": [], "bonding": "shortest distance across 1.92 Å (Zn–O, the film's atom first); contacts within 1.17 times their covalent radii and 0.7 Å of both atoms' shortest: Zn–O 2.3 per nm² at 1.92 Å, Te–Ba 7.0 per nm² at 3.41–3.80 Å", "structure": {"cell_A": [[4.144, 8.288, 0.0], [-8.288, 4.144, 0.0], [0.0, 0.0, 56.0]], "symbols": "O Ba Sn O O Ba O O Ba Sn O O Ba O O Ba Sn O O Ba O O Ba Sn O O Ba O O Ba Sn O O Ba O O Ba Sn O O Ba O O Ba Sn O O Ba O O Ba Sn O O Ba O O Ba Sn O O Ba O O Ba Sn O O Ba O O Ba Sn O O Ba O O Ba Sn O O Ba O O Ba Sn O O Ba O O Ba Sn O O Ba O O Ba Sn O O Ba O Zn Te Te Cd Cd Te Te Zn Zn Te Te Cd Cd Te Te Zn Zn Te Te Cd Cd Te Te Zn Zn Te Te Cd Cd Te Te Zn Zn Te Te Cd Cd Te Te Zn Zn Te Te Cd Cd Te Te Zn Zn Te Te Cd Cd Te Te Zn Zn Te Te Cd Cd Te Te Zn", "substrate_atoms": 105, "positions_from_the_learned_potential_A": [[-4.15, 4.15, 7.1], [-2.07, 6.22, 7.2], [-4.15, 4.14, 9.14], [-2.07, 4.14, 9.15], [-4.15, 6.22, 9.15], [-2.08, 6.22, 11.09], [-4.14, 4.15, 11.21], [-2.07, 6.22, 13.71], [-4.14, 4.14, 13.83], [-2.07, 6.22, 15.78], [-4.14, 6.22, 15.78], [-2.07, 4.14, 15.78], [-0.0, 8.29, 17.73], [-2.07, 6.22, 17.85], [-4.14, 4.21, 20.4], [-2.1, 6.22, 20.48], [-4.13, 4.15, 22.48], [-2.09, 4.15, 22.48], [-4.14, 6.21, 22.65], [-1.9, 6.25, 24.41], [0.1, 8.21, 24.35], [-4.15, 8.29, 7.1], [-2.07, 10.36, 7.2], [-4.15, 8.29, 9.14], [-2.07, 8.29, 9.15], [-4.15, 10.36, 9.15], [-2.08, 10.36, 11.09], [-4.14, 8.29, 11.21], [-2.07, 10.36, 13.71], [-4.14, 8.29, 13.83], [-2.07, 10.36, 15.78], [-4.14, 10.36, 15.78], [-2.07, 8.29, 15.78], [-4.14, 4.14, 17.73], [-2.07, 10.36, 17.85], [-4.14, 8.21, 20.39], [-2.07, 10.36, 20.48], [-4.15, 8.28, 22.47], [-2.1, 8.3, 22.5], [-4.15, 10.33, 22.44], [-2.08, 10.37, 24.44], [-4.17, 4.05, 24.67], [-0.0, 0.0, 7.1], [-6.22, 6.22, 7.2], [4.14, 8.29, 9.14], [-6.22, 4.14, 9.15], [-0.0, 2.07, 9.15], [-6.22, 6.22, 11.09], [-0.0, 0.0, 11.21], [-6.22, 6.22, 13.71], [-8.29, 4.14, 13.83], [-6.22, 6.22, 15.78], [0.0, 2.07, 15.78], [-6.22, 4.14, 15.78], [-4.14, 8.29, 17.73], [-6.22, 6.22, 17.85], [-4.05, 12.37, 20.32], [-6.19, 6.21, 20.48], [-4.13, 12.41, 22.36], [-6.18, 4.12, 22.49], [0.01, 2.07, 22.32], [-6.38, 6.18, 24.4], [-4.12, 8.38, 24.67], [-0.0, 4.15, 7.1], [2.07, 6.22, 7.2], [-0.0, 4.14, 9.14], [2.07, 4.14, 9.15], [-0.0, 6.22, 9.15], [2.07, 6.22, 11.09], [-0.0, 4.15, 11.21], [2.07, 6.22, 13.71], [0.0, 4.14, 13.83], [2.07, 6.22, 15.78], [0.0, 6.22, 15.78], [-6.22, 8.29, 15.78], [4.14, 8.29, 17.73], [2.07, 6.22, 17.85], [0.0, 4.14, 20.34], [2.08, 6.18, 20.46], [0.0, 4.14, 22.4], [-6.19, 8.28, 22.46], [0.0, 6.22, 22.31], [1.97, 6.34, 24.35], [-0.08, 0.07, 24.35], [-0.0, 8.29, 7.1], [-2.07, 2.07, 7.2], [-0.0, 8.29, 9.14], [2.07, 8.29, 9.15], [-4.15, 2.07, 9.15], [-2.08, 2.07, 11.09], [-0.0, 8.29, 11.21], [-2.07, 2.07, 13.71], [0.0, 8.29, 13.83], [-2.07, 2.07, 15.78], [-4.14, 2.07, 15.78], [2.07, 8.29, 15.78], [-0.0, 4.14, 17.73], [-2.07, 2.07, 17.85], [-0.09, 8.35, 20.32], [-2.08, 2.11, 20.46], [-0.0, 8.31, 22.36], [2.08, 8.29, 22.26], [-4.12, 2.1, 22.45], [-1.97, 1.93, 24.36], [0.01, 4.15, 24.41], [-1.05, 7.25, 48.87], [1.15, 6.16, 48.9], [-1.17, 2.14, 48.89], [-2.07, 10.36, 47.2], [2.07, 8.28, 47.21], [-4.15, 11.4, 45.56], [-0.0, 9.32, 45.56], [-1.04, 7.25, 44.19], [-5.18, 9.32, 44.19], [1.03, 6.21, 42.81], [-1.04, 2.07, 42.81], [-2.08, 10.36, 41.19], [2.07, 8.28, 41.19], [-4.15, 11.39, 39.56], [-0.0, 9.32, 39.56], [-1.04, 7.25, 38.18], [-5.18, 9.32, 38.18], [1.03, 6.21, 36.8], [-1.04, 2.07, 36.8], [-2.08, 10.36, 35.18], [2.07, 8.28, 35.18], [-4.15, 11.39, 33.55], [-0.0, 9.32, 33.55], [-1.04, 7.25, 32.17], [-5.18, 9.32, 32.17], [1.04, 6.27, 30.75], [-1.05, 2.02, 30.75], [-2.07, 10.35, 29.14], [2.07, 8.29, 28.97], [-4.15, 11.13, 27.39], [0.01, 9.59, 27.39], [-4.59, 8.67, 26.49], [-7.26, 5.18, 48.87], [-5.07, 4.08, 48.9], [-3.24, 8.35, 48.89], [-0.0, 4.14, 47.2], [-4.15, 6.21, 47.21], [-2.08, 5.18, 45.56], [-6.22, 7.25, 45.56], [-7.26, 5.18, 44.19], [-3.11, 3.1, 44.19], [-5.18, 4.14, 42.81], [-3.11, 8.28, 42.81], [-0.0, 4.14, 41.19], [-4.15, 6.21, 41.19], [-2.08, 5.18, 39.56], [-6.22, 7.25, 39.56], [-7.26, 5.18, 38.18], [-3.11, 3.1, 38.18], [-5.18, 4.14, 36.8], [-3.11, 8.28, 36.8], [-0.0, 4.14, 35.18], [-4.15, 6.21, 35.18], [-2.08, 5.18, 33.55], [-6.22, 7.25, 33.55], [-7.26, 5.18, 32.17], [-3.11, 3.1, 32.17], [-5.22, 4.09, 30.86], [-3.08, 8.33, 30.86], [0.0, 4.14, 29.18], [-4.15, 6.21, 29.38], [-2.08, 5.35, 27.69], [-6.21, 7.08, 27.69], [-3.7, 3.76, 26.49]], "relaxed_positions_A": [[-4.15, 4.15, 7.1], [-2.07, 6.22, 7.2], [-4.15, 4.14, 9.14], [-2.07, 4.14, 9.15], [-4.15, 6.22, 9.15], [-2.08, 6.22, 11.09], [-4.14, 4.15, 11.21], [-2.07, 6.22, 13.71], [-4.14, 4.14, 13.83], [-2.07, 6.22, 15.78], [-4.14, 6.22, 15.78], [-2.07, 4.14, 15.78], [0.0, 8.29, 17.73], [-2.07, 6.22, 17.85], [-4.14, 4.21, 20.39], [-2.1, 6.22, 20.48], [-4.13, 4.15, 22.47], [-2.1, 4.15, 22.46], [-4.14, 6.21, 22.61], [-1.93, 6.24, 24.39], [0.08, 8.2, 24.35], [-4.15, 8.29, 7.1], [-2.07, 10.36, 7.2], [-4.15, 8.29, 9.14], [-2.07, 8.29, 9.15], [-4.15, 10.36, 9.15], [-2.08, 10.36, 11.09], [-4.14, 8.29, 11.21], [-2.07, 10.36, 13.71], [-4.14, 8.29, 13.83], [-2.07, 10.36, 15.78], [-4.14, 10.36, 15.78], [-2.07, 8.29, 15.78], [-4.14, 4.14, 17.73], [-2.07, 10.36, 17.85], [-4.14, 8.22, 20.39], [-2.07, 10.36, 20.49], [-4.15, 8.28, 22.47], [-2.11, 8.3, 22.49], [-4.16, 10.33, 22.45], [-2.07, 10.36, 24.45], [-4.17, 4.07, 24.66], [-0.0, 0.0, 7.1], [-6.22, 6.22, 7.2], [4.14, 8.29, 9.14], [-6.22, 4.14, 9.15], [-0.0, 2.07, 9.15], [-6.22, 6.22, 11.09], [-0.0, 0.0, 11.21], [-6.22, 6.22, 13.71], [-8.29, 4.14, 13.83], [-6.22, 6.22, 15.78], [0.0, 2.07, 15.78], [-6.22, 4.14, 15.78], [-4.14, 8.29, 17.73], [-6.22, 6.22, 17.85], [-4.05, 12.37, 20.32], [-6.18, 6.21, 20.48], [-4.14, 12.41, 22.36], [-6.18, 4.12, 22.49], [0.01, 2.07, 22.31], [-6.36, 6.19, 24.39], [-4.12, 8.36, 24.66], [-0.0, 4.15, 7.1], [2.07, 6.22, 7.2], [-0.0, 4.14, 9.14], [2.07, 4.14, 9.15], [-0.0, 6.22, 9.15], [2.07, 6.22, 11.09], [-0.0, 4.15, 11.21], [2.07, 6.22, 13.71], [0.0, 4.14, 13.83], [2.07, 6.22, 15.78], [0.0, 6.22, 15.78], [-6.22, 8.29, 15.78], [4.14, 8.29, 17.73], [2.07, 6.22, 17.85], [0.0, 4.14, 20.33], [2.08, 6.18, 20.47], [0.0, 4.14, 22.39], [-6.19, 8.28, 22.46], [-0.0, 6.22, 22.31], [1.96, 6.33, 24.37], [-0.07, 0.08, 24.35], [-0.0, 8.29, 7.1], [-2.07, 2.07, 7.2], [-0.0, 8.29, 9.14], [2.07, 8.29, 9.15], [-4.15, 2.07, 9.15], [-2.08, 2.07, 11.09], [-0.0, 8.29, 11.21], [-2.07, 2.07, 13.71], [0.0, 8.29, 13.83], [-2.07, 2.07, 15.78], [-4.14, 2.07, 15.78], [2.07, 8.29, 15.78], [0.0, 4.14, 17.73], [-2.07, 2.07, 17.85], [-0.09, 8.35, 20.32], [-2.08, 2.11, 20.47], [-0.0, 8.3, 22.36], [2.07, 8.29, 22.26], [-4.13, 2.1, 22.46], [-1.96, 1.95, 24.38], [0.0, 4.15, 24.39], [-1.05, 7.25, 48.9], [1.15, 6.16, 48.92], [-1.17, 2.14, 48.92], [-2.07, 10.36, 47.23], [2.07, 8.29, 47.24], [-4.15, 11.4, 45.59], [-0.0, 9.32, 45.59], [-1.04, 7.25, 44.22], [-5.18, 9.32, 44.22], [1.03, 6.21, 42.84], [-1.04, 2.07, 42.84], [-2.07, 10.36, 41.21], [2.07, 8.29, 41.21], [-4.14, 11.39, 39.59], [-0.0, 9.32, 39.59], [-1.04, 7.25, 38.21], [-5.18, 9.32, 38.21], [1.03, 6.21, 36.83], [-1.04, 2.07, 36.83], [-2.07, 10.36, 35.2], [2.07, 8.29, 35.2], [-4.14, 11.39, 33.58], [-0.0, 9.32, 33.58], [-1.04, 7.25, 32.2], [-5.18, 9.32, 32.2], [1.04, 6.27, 30.78], [-1.04, 2.02, 30.78], [-2.07, 10.36, 29.19], [2.07, 8.29, 29.02], [-4.15, 11.11, 27.42], [0.01, 9.6, 27.42], [-4.59, 8.66, 26.49], [-7.26, 5.18, 48.9], [-5.06, 4.09, 48.92], [-3.24, 8.36, 48.92], [0.0, 4.15, 47.23], [-4.14, 6.21, 47.24], [-2.07, 5.18, 45.59], [-6.22, 7.25, 45.59], [-7.25, 5.18, 44.22], [-3.11, 3.11, 44.22], [-5.18, 4.14, 42.84], [-3.11, 8.29, 42.84], [-0.0, 4.14, 41.21], [-4.14, 6.21, 41.21], [-2.07, 5.18, 39.59], [-6.22, 7.25, 39.59], [-7.25, 5.18, 38.21], [-3.11, 3.11, 38.21], [-5.18, 4.14, 36.83], [-3.11, 8.29, 36.83], [-0.0, 4.14, 35.2], [-4.14, 6.21, 35.2], [-2.07, 5.18, 33.58], [-6.22, 7.25, 33.58], [-7.25, 5.18, 32.2], [-3.11, 3.11, 32.2], [-5.21, 4.1, 30.88], [-3.08, 8.32, 30.88], [-0.0, 4.14, 29.23], [-4.15, 6.21, 29.39], [-2.06, 5.37, 27.69], [-6.22, 7.06, 27.69], [-3.7, 3.77, 26.49]], "largest_force_eV_per_A": 0.055}, "notes_on_the_results": {"known_limit": "Our DFT code often warns that a k-mesh, which is shifted off Γ, lacks the crystal's symmetry. For 107 bulk crystals with that warning, the HSE06 gaps were within 0.1 eV of VASP's. Its effect on the slabs is untested. ", "warnings": ["CdZnTe₂'s bare levels, and so the dipole, are those of its partly filled plane, and may be far from a real surface's. So may the line-up, where the crystals hardly bond.", "Alone, the slab of CdZnTe₂ has rearranged, moving an atom of Zn by 1.3 Å. Its bare levels are that slab's, and the work is measured against it."]}, "run_times": ["structure search with the learned potential PET-MAD and D3 (169 atoms): 258 s on 16 vCPUs (AMD EPYC).", "r²SCAN+rVV10 potentials and edges of a bulk crystal in our DFT code, 2 runs (4 to 7 atoms): 5 s each on 16 vCPUs (AMD EPYC).", "HSE06 band edges of a bulk crystal in our DFT code, 2 runs (4 to 7 atoms): 8 s each on 16 vCPUs (AMD EPYC, Intel Xeon).", "r²SCAN+rVV10 relaxation of a slab in our DFT code, 3 runs (64 to 169 atoms): 34 to 744 s each on 16 vCPUs (AMD EPYC).", "r²SCAN+rVV10 single point of a slab in our DFT code, 3 runs (64 to 169 atoms): 19 to 218 s each on 16 vCPUs (AMD EPYC)."]}